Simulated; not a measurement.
{"formula": "Zr4IrAu", "space_group": "P4/mmm", "property": "plasma frequency and Fermi velocity", "method": {"name": "r²SCAN", "program": "The DFT code and BoltzTraP2 26.3.1", "known_error": "In our tests on 28 metals, its plasma frequencies missed the measured ones by 13% in the median and were mostly too high, most of all in the magnets Fe and FeSn, at 1.7 and 2.6 times the measured."}, "notes": ["BoltzTraP2 interpolated the bands from 424 irreducible k-points. The sums over the Fermi surface are at 300 K, without spin–orbit coupling. The plasma frequency is Drude's, unscreened. All electrons are taken to have one mean free path λ, which isn't calculated. Correlations that make electrons heavier are left out."], "values": {"plasma_frequency_eV": 3.62, "rms_fermi_velocity_1e5_m_per_s": 4.05, "resistivity_times_mean_free_path_1e-16_ohm_m2": 16.9, "lowest_plasma_frequency_eV": 2.47, "highest_plasma_frequency_eV": 4.08, "resistivity_times_mean_free_path_along_best_axis_1e-16_ohm_m2": 13.4, "resistivity_times_mean_free_path_along_worst_axis_1e-16_ohm_m2": 35.0}, "structure": {"cell": {"a": 3.312, "c": 11.103}, "sites": [["Zr", "2g", 0, 0, 0.333], ["Zr", "2h", 0.5, 0.5, 0.1466], ["Ir", "1a", 0, 0, 0], ["Au", "1d", 0.5, 0.5, 0.5]], "relaxed_in": "r²SCAN", "starting_structure": "a guess, made by putting other elements into a known structure and scaling its cell"}, "ground_state": {"method": "r²SCAN", "program": "dft", "energy_above_hull_meV_per_atom": 54, "magnetic_order": "none"}, "notes_on_the_results": {"notes": ["The plasma frequency is 4.08 eV in the ab plane and 2.47 along c, with a root mean square of 3.62. On their own k-mesh, these sums have 0.62 states per eV and atom at the Fermi level.", "The resistivity times λ is 13.4 × 10⁻¹⁶ Ω m² in the ab plane and 35.0 along c, with a harmonic mean of 16.9."]}, "run_times": {"this_property": ["r²SCAN single point with band energies, 2 runs (6 atoms, 392 k-points): 16 s (bands at 72 k-points) and 36 s (bands at 164 k-points) on 4 vCPUs (Intel Xeon).", "r²SCAN single point with band energies, 3 runs (6 atoms, 392 k-points): from 6 s (bands at 424 k-points) to 24 s (bands at 320 k-points) on 16 vCPUs, summing to 48 s.", "BoltzTraP2, band interpolation and Boltzmann transport, 3 runs (6 atoms, 6 bands): from 4 s (72 irreducible k-points) to 5 s (424 irreducible k-points) on 4 vCPUs (AMD EPYC), summing to 14 s.", "Together these used 17 vCPU-minutes."]}}